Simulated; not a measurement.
{"series": "The slip by 1/2[1 -1 0] on (1 1 1), in the shuffle set in zinc-blende InAs, by biaxial strain", "what_changes": "the biaxial strain", "about": "These values are gathered from the members' own records, and the series may have further members that aren't given here. A pair of members is compared in the methods that have both. The methods disagree on it if two put it in opposite orders, each by more than any stated margin, and it's otherwise too close to tell if one is within that margin. Signs are counted likewise. A percentage is null where the mean size is within the margin. Agreement between methods doesn't show that they're right.", "quantities": [{"quantity": "the highest energy on the straight path, in mJ/m²", "methods_and_checks": [{"for": ["−2% of biaxial strain", "+2% of biaxial strain"], "about": "r²SCAN relaxed a member in the DFT code, with plane waves and PAW, and any other functional is a single point on that structure, scaled to its own volume but for HSE06 and TASK. The strain lies in the fault's plane, and the crystal is free along the normal. The energy of slip hasn't been checked against measurements. The effect of strain or of carriers hasn't been checked against measurements."}, {"for": ["none"], "about": "r²SCAN relaxed a member in the DFT code, with plane waves and PAW, and any other functional is a single point on that structure, scaled to its own volume but for HSE06 and TASK. The energy of slip hasn't been checked against measurements."}], "members": [{"member": "−2% of biaxial strain", "note": "In HSE06 the DFT code warned of gap_may_close. That is a numerical caution on a cell with little or no gap, and not a finding.", "r2SCAN": 814.0, "HSE06": 854.0, "PBEsol": 688.0, "LDA": 717.0}, {"member": "none", "note": "In HSE06 the DFT code warned of gap_may_close. That is a numerical caution on a cell with little or no gap, and not a finding.", "r2SCAN": 869.0, "HSE06": 907.0, "PBEsol": 744.0, "LDA": 777.0}, {"member": "+2% of biaxial strain", "note": "In HSE06 the DFT code warned of gap_may_close. That is a numerical caution on a cell with little or no gap, and not a finding.", "r2SCAN": 911.0, "HSE06": 948.0, "PBEsol": 788.0, "LDA": 823.0}], "agreement": {"margin": 5.0, "all methods": {"on_each_member's_sign": {"agree": 3, "disagree": 0}, "on_each_pair's_order": {"agree": 3, "disagree": 0}}, "HSE06 against r2SCAN": {"on_each_member's_sign": {"agree": 3, "disagree": 0}, "on_each_pair's_order": {"agree": 3, "disagree": 0}, "mean_difference": 38.3, "mean_absolute_difference_as_percent_of_the_mean_size": 4.4, "mean_absolute_difference_in_changes_between_members_as_percent_of_their_mean_size": 3.1}, "PBEsol against r2SCAN": {"on_each_member's_sign": {"agree": 3, "disagree": 0}, "on_each_pair's_order": {"agree": 3, "disagree": 0}, "mean_difference": -125.0, "mean_absolute_difference_as_percent_of_the_mean_size": 14.4, "mean_absolute_difference_in_changes_between_members_as_percent_of_their_mean_size": 3.1}, "LDA against r2SCAN": {"on_each_member's_sign": {"agree": 3, "disagree": 0}, "on_each_pair's_order": {"agree": 3, "disagree": 0}, "mean_difference": -92.3, "mean_absolute_difference_as_percent_of_the_mean_size": 10.7, "mean_absolute_difference_in_changes_between_members_as_percent_of_their_mean_size": 9.3}}}, {"quantity": "the highest energy on the path that relaxes sideways, in mJ/m²", "methods_and_checks": [{"for": ["−2% of biaxial strain", "+2% of biaxial strain"], "about": "r²SCAN relaxed a member in the DFT code, with plane waves and PAW, and any other functional is a single point on that structure, scaled to its own volume but for HSE06 and TASK. The strain lies in the fault's plane, and the crystal is free along the normal. The energy of slip hasn't been checked against measurements. The effect of strain or of carriers hasn't been checked against measurements."}, {"for": ["none"], "about": "r²SCAN relaxed a member in the DFT code, with plane waves and PAW, and any other functional is a single point on that structure, scaled to its own volume but for HSE06 and TASK. The energy of slip hasn't been checked against measurements."}], "members": [{"member": "−2% of biaxial strain", "note": "In HSE06 the DFT code warned of gap_may_close. That is a numerical caution on a cell with little or no gap, and not a finding.", "r2SCAN": 724.0, "HSE06": 771.0, "PBEsol": 602.0, "LDA": 626.0}, {"member": "none", "note": "In HSE06 the DFT code warned of gap_may_close. That is a numerical caution on a cell with little or no gap, and not a finding.", "r2SCAN": 778.0, "HSE06": 822.0, "PBEsol": 660.0, "LDA": 687.0}, {"member": "+2% of biaxial strain", "note": "In HSE06 the DFT code warned of gap_may_close. That is a numerical caution on a cell with little or no gap, and not a finding.", "r2SCAN": 819.0, "HSE06": 861.0, "PBEsol": 703.0, "LDA": 733.0}], "agreement": {"margin": 5.0, "all methods": {"on_each_member's_sign": {"agree": 3, "disagree": 0}, "on_each_pair's_order": {"agree": 3, "disagree": 0}}, "HSE06 against r2SCAN": {"on_each_member's_sign": {"agree": 3, "disagree": 0}, "on_each_pair's_order": {"agree": 3, "disagree": 0}, "mean_difference": 44.3, "mean_absolute_difference_as_percent_of_the_mean_size": 5.7, "mean_absolute_difference_in_changes_between_members_as_percent_of_their_mean_size": 5.3}, "PBEsol against r2SCAN": {"on_each_member's_sign": {"agree": 3, "disagree": 0}, "on_each_pair's_order": {"agree": 3, "disagree": 0}, "mean_difference": -119.0, "mean_absolute_difference_as_percent_of_the_mean_size": 15.3, "mean_absolute_difference_in_changes_between_members_as_percent_of_their_mean_size": 6.3}, "LDA against r2SCAN": {"on_each_member's_sign": {"agree": 3, "disagree": 0}, "on_each_pair's_order": {"agree": 3, "disagree": 0}, "mean_difference": -91.7, "mean_absolute_difference_as_percent_of_the_mean_size": 11.8, "mean_absolute_difference_in_changes_between_members_as_percent_of_their_mean_size": 12.6}}}]}